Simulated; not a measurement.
{"formula": "CuSc6Br10", "space_group": "P-1", "property": "orbital make-up of the electronic states", "method": {"name": "r²SCAN+rVV10, with Löwdin's projections of the states", "program": "our DFT code", "known_error": "In our tests on 61 crystals, our DFT code and VASP agreed within 0.05 eV on a centre and 1 point on a share nine times in ten, but another choice of orbitals often changes a share by 10 to 60% of itself, and typically moves a centre by 0.1 eV, or by 0.3 for an early metal's d and 0.7 for a metal's p."}, "notes": ["Our DFT code projects the states on free atoms' orbitals, made orthogonal by Löwdin's method, and our own script averages over energy, so counts and shares are approximate.", "A shell's centre is the mean energy of the middle 80% of its filled states, over all its element's atoms, and its marks are the means around their 10% and 90% points. Its count includes its share of the bonds, so a formally empty shell has one too.", "Energies are from the Fermi level, and states are counted down to −12 eV, or −17 for Sc 3d and Br 4p. A shell may have gaps between its marks, so its centre is a mean and needn't be a level. Weight in a distant band can pull a mark far out, and the centre too.", "Densities of states are of both spins, and are converged to about 5%, except beside narrow peaks and in dips. Those at the Fermi level are averaged over about 0.1 eV, so beside a steep edge they take in its tail.", "The rest of the states lies in shells that aren't named, such as most elements' outer s, or in no orbital, as between the atoms. Most metals' empty p shells aren't projected on, so their neighbours' counts and shares take in part of that weight.", "The d shell of Sc is wide enough to take in part of the neighbours' states, so its weight in the filled states and at the Fermi level can be too high.", "These states are calculated without spin–orbit coupling, which would split Br 4p."], "values": {"filled_shells": {"Cu 3d": {"electrons_per_atom": 9.5, "centre_eV": -4.21, "lower_mark_eV": -4.5, "upper_mark_eV": -4.1}, "Sc 3d": {"electrons_per_atom": 1.8, "centre_eV": -2.99, "lower_mark_eV": -6.3, "upper_mark_eV": -0.6}, "Br 4p": {"electrons_per_atom": 5.4, "centre_eV": -5.39, "lower_mark_eV": -6.8, "upper_mark_eV": -4.1}}, "states_at_the_fermi_level_per_eV_per_atom": 0.41, "mean_states_per_eV_per_atom_in_ranges_from_the_fermi_level": {"−1.5 to 0 eV": 0.27, "−0.3 to 0 eV": 0.2, "0 to 0.3 eV": 0.59, "0 to 1.5 eV": 1.02}, "shares_at_the_fermi_level_percent": {"Sc 3d": 86, "Cu 3d": 6, "Br 4p": 4, "the rest": 4}, "states_at_the_fermi_level_per_eV_per_atom_of_its_element": {"Cu 3d": 0.39, "Sc 3d": 1.01, "Br 4p": 0.026}}, "structure": {"cell": {"a": 6.712, "b": 8.517, "c": 8.551, "alpha": 107.48, "beta": 97.03, "gamma": 104.79}, "sites": [["Cu", "1a", 0, 0, 0], ["Sc", "2i", 0.0308, 0.7006, 0.9093], ["Sc", "2i", 0.1197, 0.0406, 0.7458], ["Sc", "2i", 0.3684, 0.1343, 0.1752], ["Br", "2i", 0.0888, 0.3695, 0.819], ["Br", "2i", 0.2042, 0.7332, 0.6428], ["Br", "2i", 0.2668, 0.0895, 0.462], ["Br", "2i", 0.358, 0.4551, 0.273], ["Br", "2i", 0.4534, 0.8166, 0.0925]], "relaxed_in": "r²SCAN+rVV10", "starting_structure": "a guess, made by putting other elements into another crystal's structure, and relaxing or resizing it with learned potentials"}, "ground_state": {"method": "r²SCAN+rVV10", "program": "our DFT code", "energy_above_hull_meV_per_atom": 0, "magnetic_order": "none"}, "notes_on_the_results": {"notes": ["Within 1.5 eV of the Fermi level the density of states, per eV and atom and averaged over about 0.1 eV, is highest (2.02) at +1.40 eV. Unaveraged, it is under 0.002, as in a gap or a very light band, from about −3.63 to −1.23 eV.", "The remaining notes are on the crystal's structure and ground state.", "The ground state's Fermi level lies about 0.3 eV above a gap of about 0.4 eV, with 1 electron between them for every 17 atoms."]}, "run_times": {"this_property": ["Our DFT code, r²SCAN+rVV10 single point with density of states (17 atoms, 150 k-points, 891-point k-mesh for the density of states): 2.4 min on 16 vCPUs (Intel Xeon)."]}}